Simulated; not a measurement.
{"formula": "ZnWN2", "space_group": "P6_3mc", "property": "band gap", "method": {"name": "HSE06, without phonons or spin–orbit coupling, but for the values that name the coupling", "program": "dft"}, "notes": ["HSE06's band edges were sought on its k-mesh, at points where the ground state's bands lie at or near their edges, and where its own levels pointed to a narrower gap. So a place that symmetry doesn't fix is usually taken from those bands, and is only rough.", "The change that spin–orbit coupling makes to the gap is from HSE06 made self-consistent with it.", "Coordinates of k are in the reciprocal axes of the conventional cell."], "caution": "The crystal's structure or ground state is in some doubt; see the notes after the results.", "values": {"band_gap_eV": 0.39, "gap_type": "indirect", "valence_top_at": "Γ", "conduction_bottom_at": "near k = (0.15, 0.15, 0)", "least_direct_gap_eV": 1.92, "least_direct_gap_at": "near k = (0.09, 0.09, 0)", "band_gap_with_spin_orbit_eV": 0.35, "least_direct_gap_with_spin_orbit_eV": 1.85}, "structure": {"cell": {"a": 2.917, "c": 11.454}, "sites": [["Zn", "2b", "1/3", "2/3", 0], ["W", "2b", "1/3", "2/3", 0.23], ["N", "2b", "1/3", "2/3", 0.6132], ["N", "2b", "1/3", "2/3", 0.8362]], "relaxed_in": "r²SCAN", "starting_structure": "a guess, made by putting other elements into another crystal's structure, and relaxing or resizing it with learned potentials"}, "ground_state": {"method": "r²SCAN", "program": "dft", "energy_above_hull_meV_per_atom": 12, "band_gap_eV": 0.0, "band_gap_with_spin_orbit_eV": 0.0, "magnetic_order": "none"}, "notes_on_the_results": {"notes": ["The remaining notes are on the crystal's structure and ground state.", "The ground state's bands, in r²SCAN, touch or overlap only slightly, and that functional can close a real gap."], "on_the_method": {"known_error": "In our tests on 27 semiconductors to which it gave under 1 eV, HSE06 missed the measured gap by 0.2 eV on average."}}, "run_times": {"this_property": ["HSE06 single point with band energies, 2 runs (8 atoms, bands at 2 k-points): 9 s (72 k-points) and 21 s (243 k-points) on 16 vCPUs (AMD EPYC).", "HSE06 single point (8 atoms, 243 k-points): 10 s on 16 vCPUs (AMD EPYC).", "HSE06+SOC single point with band energies (8 atoms, 72 k-points, bands at 2 k-points): 53 s on 16 vCPUs (AMD EPYC).", "Together these used 25 vCPU-minutes."]}}